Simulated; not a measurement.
{"series": "N₂ molecules in amorphous In–Ga–Zn oxide (In:Ga:Zn = 2:1:3)", "what_changes": "the site", "about": "These values are gathered from the members' own records, and the series may have further members that aren't given here. A pair of members is compared in the methods that have both. The methods disagree on it if two put it in opposite orders, each by more than any stated margin, and it's otherwise too close to tell if one is within that margin. Signs are counted likewise. A percentage is null where the mean size is within the margin. Agreement between methods doesn't show that they're right.", "quantities": [{"quantity": "the barrier of the lowest hop found at charge 0 (N₂ moves to another place), in eV", "methods_and_checks": ["Plane-wave PAW DFT in our DFT code, in periodic amorphous cells of about 72 metal atoms that a learned potential quenched and r²SCAN relaxed. r²SCAN found the structures, and the hybrids are single points there. DD-PBE0 has 1/ε∞ of exact exchange, and HISS is a double range-separated hybrid. Each site is an O that was chosen beside its cell's widest void. \"HSE06, relaxed\" is no single point, but has each structure converged again in HSE06. At each charge DFT relaxed starting structures about the site. Where a first round of those gave a form of the wanted sort, with an even number of electrons, a learned potential proposed more. The lowest form of that sort was taken, which needn't be the lowest in the cell. Where hops were searched, it then settled, step by step, into any lower minimum that it reaches with its charge kept, either over less than 0.2 eV or, if that minimum is no hop away, by a way no higher than its lowest hop. The film wasn't annealed about it. Only whole, neutral N₂ was searched. The first starts lay within about 3.5 Å of the chosen O, and were followed wherever they relaxed to. No dispersion correction was added, which would lower a molecule's energy in the film. Its turning and rattling are treated as harmonic vibrations, which is crude in a wide void. A hop moves the defect by over 1.5 Å, or changes which anions are bonded to each other. It keeps its charge all the way, and in r²SCAN has a barrier back of at least 0.15 eV. Ways on which the charge leaves for a band weren't aimed at, and don't count. A hop may only cross the void that it's in, and leaving that can take several times as much, so the lowest doesn't show how mobile it is. It starts beside its cell's widest void, so the barriers to leaving that are probably higher than those between narrower places. A hop's barrier is r²SCAN's highest saddle over the start, with no zero-point energy or correction for images. Where it has several, those within 0.1 eV of that one were tested too, and some lower ones, as where its prefactor is large. Its rate adds the waiting time over any of them that lengthens the wait by a quarter or more in some method. An untested one may still be the slowest. A rate is along that one way, and counts no time in any minimum but the start. A hop's end may fall further. A single hop may be undone, so these aren't the activation energies of diffusion. A hop is a site's lowest of its sort in r²SCAN, even where the defect would sooner ionise. A site has no value where none of that sort was converged, and may have none where its search suggests a lower one, so those that have one needn't be typical. Nor has it one in a method in which the hop is shallow, with a filled level at its start or a counted saddle over the conduction edge or within 0.3 eV of it. Of a site's hops that end with the same sort of bonds among anions, only the lowest counts, and none does where a lower way was left unjoined. At 14 sites of seven such defects in two compositions, r²SCAN's search was repeated with about twice the starts and paths. Two, of F and Cl in an O's place, found lower starts and hadn't ended. Of the others' 14 lowest barriers, eight stayed within 0.05 eV, and six fell, by 3 to 23%, so a lower hop is often missed. Converged again in cells four times as large, in r²SCAN at the lower cutoff, 13 barriers moved by 0.06 eV (root mean square; 4% of their mean), and one of them by about 20%. Another, which moves 26 atoms, didn't converge there. At the same structures, 94 r²SCAN barriers, none of them O₂'s, differed in VASP by 0.05 eV (root mean square; 4% of their mean), and the oxide ion's by 9%. Against the RPA at the same structures, 131 barriers of F, Cl, N₂ and the oxide ion differed by 8% in r²SCAN, 4% in HSE06, 5% in DD-PBE0 and 14% in HISS (root mean squares, over their mean of 1.3 eV). These defects' prefactors weren't tested, and nor was the harmonic approximation. We know of no measured barrier or rate that is surely this defect's, so these values are unchecked."], "members": [{"member": "cell 1, site 151", "r²SCAN": 1.42, "HSE06": 1.29, "DD-PBE0": 1.28, "HISS": 1.22}, {"member": "cell 2, site 135", "r²SCAN": 1.67, "HSE06": 1.65, "DD-PBE0": 1.65, "HISS": 1.66, "HSE06, relaxed": 1.65}, {"member": "cell 3, site 130", "r²SCAN": 1.76, "HSE06": 1.89, "DD-PBE0": 1.91, "HISS": 2.03}, {"member": "cell 4, site 134", "r²SCAN": 1.29, "HSE06": 1.4, "DD-PBE0": 1.41, "HISS": 1.55}, {"member": "cell 5, site 91", "r²SCAN": 1.84, "HSE06": 1.88, "DD-PBE0": 1.88, "HISS": 1.86, "HSE06, relaxed": 1.88}, {"member": "cell 6, site 131", "r²SCAN": 1.16, "HSE06": 1.15, "DD-PBE0": 1.15, "HISS": 1.08, "HSE06, relaxed": 1.15}, {"member": "cell 7, site 149", "r²SCAN": 2.8, "HSE06": 2.87, "DD-PBE0": 2.86, "HISS": 2.85, "HSE06, relaxed": 2.87}], "agreement": {"margin": 0.05, "all methods": {"on_each_member's_sign": {"agree": 7, "disagree": 0}, "on_each_pair's_order": {"agree": 19, "disagree": 2}}, "HSE06 against r²SCAN": {"on_each_member's_sign": {"agree": 7, "disagree": 0}, "on_each_pair's_order": {"agree": 19, "disagree": 1, "too_close_to_tell": 1}, "mean_difference": 0.0271, "mean_absolute_difference_as_percent_of_the_mean_size": 4.3, "mean_absolute_difference_in_changes_between_members_as_percent_of_their_mean_size": 17.6}, "DD-PBE0 against r²SCAN": {"on_each_member's_sign": {"agree": 7, "disagree": 0}, "on_each_pair's_order": {"agree": 19, "disagree": 1, "too_close_to_tell": 1}, "mean_difference": 0.0286, "mean_absolute_difference_as_percent_of_the_mean_size": 4.5, "mean_absolute_difference_in_changes_between_members_as_percent_of_their_mean_size": 19.2}, "HISS against r²SCAN": {"on_each_member's_sign": {"agree": 7, "disagree": 0}, "on_each_pair's_order": {"agree": 19, "disagree": 2}, "mean_difference": 0.0443, "mean_absolute_difference_as_percent_of_the_mean_size": 7.5, "mean_absolute_difference_in_changes_between_members_as_percent_of_their_mean_size": 33.8}, "HSE06, relaxed against r²SCAN": {"on_each_member's_sign": {"agree": 4, "disagree": 0}, "on_each_pair's_order": {"agree": 6, "disagree": 0}, "mean_difference": 0.02, "mean_absolute_difference_as_percent_of_the_mean_size": 1.9, "mean_absolute_difference_in_changes_between_members_as_percent_of_their_mean_size": 6.3}}}, {"quantity": "the formation energy at charge 0, in eV", "methods_and_checks": ["Plane-wave PAW DFT in our DFT code, in periodic amorphous cells of about 72 metal atoms that a learned potential quenched and r²SCAN relaxed. r²SCAN found the structures, and the hybrids are single points there. DD-PBE0 has 1/ε∞ of exact exchange, and HISS is a double range-separated hybrid. Each site is an O that was chosen beside its cell's widest void. \"HSE06, relaxed\" is no single point, but has each structure converged again in HSE06. At each charge DFT relaxed starting structures about the site. Where a first round of those gave a form of the wanted sort, with an even number of electrons, a learned potential proposed more. The lowest form of that sort was taken, which needn't be the lowest in the cell. Where hops were searched, it then settled, step by step, into any lower minimum that it reaches with its charge kept, either over less than 0.2 eV or, if that minimum is no hop away, by a way no higher than its lowest hop. The film wasn't annealed about it. Only whole, neutral N₂ was searched. The first starts lay within about 3.5 Å of the chosen O, and were followed wherever they relaxed to. No dispersion correction was added, which would lower a molecule's energy in the film. Its turning and rattling are treated as harmonic vibrations, which is crude in a wide void. A formation energy counts from the free molecule at rest. A site that has no such form, as one that traps nothing, has no value. At 30 sites of ten such defects in three compositions, r²SCAN's search was repeated with up to twice the starts and other random shakes. Of their 55 forms, 51 kept their energy within 0.05 eV. The other four differed by 0.3 to 0.5 eV (20 to 35% of r²SCAN's mean gap), two each way, so a search can miss a lower form. In cells four times as large, relaxed again in r²SCAN at the lower cutoff and with no new search, 55 formation energies moved by 0.13 eV, and 39 levels by 0.12 (root mean squares; both about 9% of that gap). Those of charged added O, of two holes and of two trapped electrons moved by up to 0.5. At the same structures, 16 r²SCAN levels differed in VASP by 0.04 eV, and 47 formation energies by 0.08 (root mean squares; 3 and 6% of that gap). No energy or level of this defect in an amorphous film was compared with a measurement, so those and their trends with composition are unchecked."], "members": [{"member": "cell 1, site 151", "r²SCAN": 1.48, "HSE06": 1.97, "DD-PBE0": 1.94, "HISS": 1.88, "HSE06, relaxed": 1.95}, {"member": "cell 2, site 135", "r²SCAN": 1.07, "HSE06": 1.47, "DD-PBE0": 1.45, "HISS": 1.35, "HSE06, relaxed": 1.46}, {"member": "cell 3, site 130", "r²SCAN": 1.8, "HSE06": 2.2, "DD-PBE0": 2.17, "HISS": 2.04, "HSE06, relaxed": 2.2}, {"member": "cell 4, site 134", "r²SCAN": 1.15, "HSE06": 1.61, "DD-PBE0": 1.58, "HISS": 1.46, "HSE06, relaxed": 1.63}, {"member": "cell 5, site 91", "r²SCAN": 1.3, "HSE06": 1.79, "DD-PBE0": 1.77, "HISS": 1.74, "HSE06, relaxed": 1.79}, {"member": "cell 6, site 131", "r²SCAN": 2.36, "HSE06": 2.74, "DD-PBE0": 2.71, "HISS": 2.56, "HSE06, relaxed": 2.72}, {"member": "cell 7, site 149", "r²SCAN": 0.54, "HSE06": 0.91, "DD-PBE0": 0.89, "HISS": 0.8, "HSE06, relaxed": 0.91}], "agreement": {"margin": 0.05, "all methods": {"on_each_member's_sign": {"agree": 7, "disagree": 0}, "on_each_pair's_order": {"agree": 21, "disagree": 0}}, "HSE06 against r²SCAN": {"on_each_member's_sign": {"agree": 7, "disagree": 0}, "on_each_pair's_order": {"agree": 21, "disagree": 0}, "mean_difference": 0.427, "mean_absolute_difference_as_percent_of_the_mean_size": 30.8, "mean_absolute_difference_in_changes_between_members_as_percent_of_their_mean_size": 8.8}, "DD-PBE0 against r²SCAN": {"on_each_member's_sign": {"agree": 7, "disagree": 0}, "on_each_pair's_order": {"agree": 21, "disagree": 0}, "mean_difference": 0.401, "mean_absolute_difference_as_percent_of_the_mean_size": 29.0, "mean_absolute_difference_in_changes_between_members_as_percent_of_their_mean_size": 8.8}, "HISS against r²SCAN": {"on_each_member's_sign": {"agree": 7, "disagree": 0}, "on_each_pair's_order": {"agree": 21, "disagree": 0}, "mean_difference": 0.304, "mean_absolute_difference_as_percent_of_the_mean_size": 22.0, "mean_absolute_difference_in_changes_between_members_as_percent_of_their_mean_size": 15.0}, "HSE06, relaxed against r²SCAN": {"on_each_member's_sign": {"agree": 7, "disagree": 0}, "on_each_pair's_order": {"agree": 21, "disagree": 0}, "mean_difference": 0.423, "mean_absolute_difference_as_percent_of_the_mean_size": 30.5, "mean_absolute_difference_in_changes_between_members_as_percent_of_their_mean_size": 9.5}}}]}